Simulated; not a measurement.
{"formula": "BaPd9Ge2", "space_group": "I4_1/amd", "property": "Bader charges", "method": {"name": "r²SCAN, with Bader's analysis of the density", "program": "our DFT code", "known_error": "In our tests on over 100 crystals, our DFT code's and VASP's mean charges of an element differed by 0.01 e in the median, and by about 0.3 e at most, in perchlorates, where our DFT code's match a calculation with all the electrons."}, "notes": ["Sites are numbered by element in the order of the structure's list, and are given only where an element's atoms differ by 0.05 e or more.", "A Bader charge is not an oxidation state: in a salt it's usually smaller, and in an alloy it also counts how the atoms share the space.", "Our own script averages the atoms' charges, and gives any maximum of the density on a bond between two like atoms of a non-metal or metalloid to those atoms.", "Electrons between the atoms, as in an electride, count as an atom's unless the density has a maximum there."], "structure": {"origin_choice": 2, "cell": {"a": 10.977, "c": 6.796}, "sites": [["Ba", "4a", 0, 0.75, 0.125], ["Pd", "4b", 0, 0.25, 0.375], ["Pd", "32i", 0.1234, 0.0491, 0.1892], ["Ge", "8d", 0, 0, 0.5]], "relaxed_in": "r²SCAN", "starting_structure": "a guess, made by putting other elements into another crystal's structure, and relaxing or resizing it with learned potentials"}, "values": {"mean_charges_e": {"Ba": 1.33, "Pd": -0.25, "Ge": 0.45}, "charges_of_unlike_sites_e": {"Pd1": -0.19, "Pd2": -0.26}, "mean_basin_volumes_Å3": {"Ba": 23.4, "Pd": 17.1, "Ge": 13.7}}, "ground_state": {"method": "r²SCAN", "program": "our DFT code", "energy_above_hull_meV_per_atom": 0, "magnetic_order": "none"}, "run_times": {"this_property": ["Our DFT code, r²SCAN single point with Bader charges (24 atoms, 256 k-points): 51 s on 16 vCPUs (Intel Xeon)."]}}